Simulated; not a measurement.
{"material": "P4/nmm WO₃(001) on I-42m Cu₂CdSnS₄(001)", "family": "junctions of semiconductors and insulators", "design": {"substrate": "Cu2CdSnS4", "film": "WO3", "fit": 1}, "method": "One abrupt interface between two stoichiometric slabs in vacuum, at 0 K, with the film strained to the substrate. Indices are on the axes of each space group's standard setting. Each crystal was relaxed beforehand in r²SCAN+rVV10 in VASP. The learned potential PET-MAD ranked its faces and endings, and with D3 chose the arrangement, and but for magnetic metals and some other magnets set the film's thinning and inner displacements and each slab's far face, which DFT holds as they are. r²SCAN+rVV10 in our DFT code (PAW, 480 eV, dipole correction) relaxed up to 6 Å on each side of the interface, and the same atoms of each slab alone, for up to three pairs of endings. The values are those of the pair with the highest work of separation less the cost of its two cuts, which is the potential's less what the bare slabs gain in DFT. Band edges are those of the unstrained bulk crystals in HSE06, plus any spin–orbit shift from r²SCAN in VASP, lined up by the atoms' potentials in each slab's middle, and followed to the interface along any field there.", "check_against_measurements": {"summary": "The valence offsets were compared with published measurements on 103 pairs, whatever face was measured, and the conduction offsets on 40, many of them derived from measured gaps. They were 0.91 and 0.93 eV off (root mean square). Half of the valence offsets were within 0.38 eV, but 19 missed by over 1 eV, and the worst by 3.9 eV. Sorted afterwards, those with a face that is said to be made neutral by a partly filled plane, or with a warning of a field, did no better than predicting no change, and those with a gap of over 6 eV were about 1.2 eV off. The work and the dipole are unchecked. About a fifth of the library was added after this comparison: most of its magnets, ordered alloys and semimetals, every crystal of over 24 atoms, and those with Pr, Nd or a noble gas.", "properties": {"valence offset": {"bar": "missed, with a mean error in a change of 0.92 eV, against a bar of 0.35 and 1.76 for predicting no change", "least_change_taken_as_resolved": "0.95 eV"}, "conduction offset": {"bar": "missed, with a mean error in a change of 0.70 eV, against a bar of 0.35 and 1.42 for predicting no change", "least_change_taken_as_resolved": "0.95 eV"}}}, "warnings": ["Nothing tests how far the two crystals would react in time, or whether this interface could be grown. Other faces, endings or oxygen contents can give very different values."], "caution": "Some of these results are doubtful; see the notes after them.", "substrate": {"formula": "Cu2CdSnS4", "space_group": "I-42m", "lattice_lengths_A": [5.559, 5.559, 10.857], "face": "(001)", "cells_in_the_ending": 1, "outer_planes_before_relaxing": "Cu, S₂ at 1.2 Å, CdSn at 2.7 Å (the cut goes through a plane of Cu₂, and leaves it partly filled, with Cu)", "on_the_relaxed_bare_face": "each element's outermost atom lies at a depth of 0.0 Å for Cu, 0.1 Å for S, 1.6 Å for Cd and 1.6 Å for Sn", "hse06_gap_eV": 1.07, "r2scan_rvv10_gap_without_spin_orbit_coupling_eV": 0.29, "spin_orbit_coupling_included": true, "bare_ionisation_energy_eV": 5.59, "bare_electron_affinity_eV": 4.52}, "film": {"formula": "WO3", "space_group": "P4/nmm", "lattice_lengths_A": [5.302, 5.302, 3.92], "face": "(001)", "cells_in_the_ending": 1, "outer_planes_before_relaxing": "O, WO₄ at 2.0 Å, W at 2.3 Å (the cut goes through a plane of O₂, and leaves it partly filled, with O)", "on_the_relaxed_bare_face": "each element's outermost atom lies at a depth of 0.0 Å for O and 1.6 Å for W", "note": "The lattice lengths are the unstrained crystal's, and the bare levels the strained film's.", "hse06_gap_eV": 1.66, "r2scan_rvv10_gap_without_spin_orbit_coupling_eV": 0.94, "spin_orbit_coupling_included": true, "bare_ionisation_energy_eV": 8.27, "bare_electron_affinity_eV": 6.61}, "fit": "1 cell of WO₃(001) on 1 of Cu₂CdSnS₄(001), with [100] along [100], in 30.9 Å² and 88 atoms; the film is strained by +4.8% and +4.8% in the plane and −5.2% along its normal", "values": {"valence_offset_eV": -2.28, "conduction_offset_eV": -1.68, "work_of_separation_J_per_m2": 0.48, "shortest_distance_across_A": 2.04, "interface_dipole_eV": 0.4, "alignment": "a broken gap (type III), with the lower conduction edge in WO₃ and the higher valence edge in Cu₂CdSnS₄"}, "standard_errors": {"valence_offset_eV": 0.2, "conduction_offset_eV": 0.2, "interface_dipole_eV": 0.2}, "definitions": {"valence_offset_eV": "The film's valence edge less the substrate's.", "conduction_offset_eV": "The film's conduction edge less the substrate's.", "work_of_separation_J_per_m2": "The energy to part the interface into two relaxed slabs, with the film still strained.", "shortest_distance_across_A": "The shortest distance between an atom of the substrate and one of the film.", "interface_dipole_eV": "How far joining raises the film's levels against the substrate's, from where a common vacuum level puts them.", "standard_errors": "Rough allowances for tied endings, a field in a slab, charge in r²SCAN's bands or a semimetal's gap on the k-mesh. They aren't statistical, and leave out the method's own error."}, "search": ["the learned potential PET-MAD, with D3's dispersion, relaxed 32 placings, and has a work of separation of 0.61 J/m² for this one", "Cu₂CdSnS₄ ends, before relaxing and in one cell of its face, in Cu, S₂ at 1.2 Å, CdSn at 2.7 Å (the cut goes through a plane of Cu₂, and leaves it partly filled, with Cu)", "WO₃ ends, before relaxing and in one cell of its face, in O, WO₄ at 2.0 Å, W at 2.3 Å (the cut goes through a plane of O₂, and leaves it partly filled, with O)"], "other_endings": [], "bonding": "shortest distance across 2.04 Å (O–Cu, the film's atom first); contacts within 1.17 times their covalent radii and 0.7 Å of both atoms' shortest: O–Cu 3.2 per nm² at 2.04 Å", "structure": {"cell_A": [[5.559, 0.0, 0.0], [0.0, 5.559, 0.0], [0.0, 0.0, 64.0]], "symbols": "Cu S S Cd Sn S S Cu Cu S S Cd Sn S S Cu Cu S S Cd Sn S S Cu Cu S S Cd Sn S S Cu Cu S S Cd Sn S S Cu O W O O O O W O O W O O O O W O O W O O O O W O O W O O O O W O O W O O O O W O O W O O O O W O", "substrate_atoms": 40, "positions_from_the_learned_potential_A": [[0.0, 2.79, 7.66], [4.01, 1.35, 7.74], [1.57, 4.21, 7.74], [0.0, 5.56, 9.25], [2.78, 2.78, 9.28], [1.44, 1.43, 10.8], [4.13, 4.12, 10.8], [2.78, 5.55, 11.98], [0.0, 2.77, 11.98], [1.34, 4.22, 13.18], [4.22, 1.34, 13.18], [2.78, 2.78, 14.7], [5.56, 5.56, 14.7], [4.22, 4.22, 16.21], [1.34, 1.34, 16.21], [5.56, 2.78, 17.41], [2.78, 5.56, 17.41], [4.12, 1.44, 18.6], [1.44, 4.12, 18.6], [5.56, 5.56, 20.12], [2.78, 2.78, 20.12], [1.44, 1.44, 21.64], [4.12, 4.12, 21.64], [2.78, 5.56, 22.84], [5.56, 2.78, 22.84], [1.34, 4.22, 24.03], [4.22, 1.34, 24.03], [2.78, 2.78, 25.55], [5.56, 5.56, 25.55], [4.22, 4.22, 27.07], [1.34, 1.34, 27.07], [5.56, 2.78, 28.27], [2.78, 5.55, 28.29], [4.12, 1.44, 29.44], [1.43, 4.11, 29.44], [5.55, 5.54, 31.01], [2.77, 2.77, 30.98], [1.54, 1.36, 32.46], [3.99, 4.22, 32.47], [5.34, 2.56, 32.83], [1.54, 4.08, 56.34], [1.16, 4.08, 54.68], [5.53, 2.67, 54.67], [2.87, 2.63, 54.57], [2.86, 5.54, 54.57], [5.53, 5.5, 54.67], [4.03, 1.3, 54.39], [1.4, 4.09, 52.59], [4.26, 1.3, 52.62], [1.05, 4.09, 50.72], [5.48, 2.74, 50.73], [2.7, 2.66, 50.76], [2.73, 5.49, 50.71], [5.49, 5.45, 50.75], [3.83, 1.3, 50.78], [1.43, 4.08, 48.89], [4.22, 1.29, 48.88], [1.05, 4.09, 47.01], [5.48, 2.74, 47.01], [2.7, 2.66, 47.04], [2.73, 5.49, 46.99], [5.49, 5.45, 47.03], [3.83, 1.3, 47.06], [1.43, 4.08, 45.17], [4.22, 1.29, 45.16], [1.05, 4.09, 43.29], [5.48, 2.74, 43.29], [2.7, 2.66, 43.32], [2.73, 5.49, 43.28], [5.49, 5.45, 43.31], [3.83, 1.3, 43.34], [1.43, 4.08, 41.45], [4.22, 1.29, 41.44], [1.05, 4.09, 39.57], [5.48, 2.74, 39.58], [2.7, 2.66, 39.61], [2.73, 5.49, 39.56], [5.49, 5.45, 39.6], [3.84, 1.3, 39.58], [1.47, 4.09, 37.7], [4.17, 1.32, 37.67], [1.21, 4.1, 35.95], [0.05, 2.77, 35.74], [2.72, 2.71, 35.68], [2.72, 5.45, 35.64], [0.04, 5.42, 35.77], [3.88, 1.3, 35.71], [4.33, 1.32, 34.02]], "relaxed_positions_A": [[0.0, 2.79, 7.66], [4.01, 1.35, 7.74], [1.57, 4.21, 7.74], [0.0, 5.56, 9.25], [2.78, 2.78, 9.28], [1.44, 1.43, 10.8], [4.13, 4.12, 10.8], [2.78, 5.55, 11.98], [0.0, 2.77, 11.98], [1.34, 4.22, 13.18], [4.22, 1.34, 13.18], [2.78, 2.78, 14.7], [5.56, 5.56, 14.7], [4.22, 4.22, 16.21], [1.34, 1.34, 16.21], [5.56, 2.78, 17.41], [2.78, 5.56, 17.41], [4.12, 1.44, 18.6], [1.44, 4.12, 18.6], [5.56, 5.56, 20.12], [2.78, 2.78, 20.12], [1.44, 1.44, 21.64], [4.12, 4.12, 21.64], [2.78, 5.56, 22.84], [5.56, 2.78, 22.84], [1.34, 4.22, 24.03], [4.22, 1.34, 24.03], [2.78, 2.78, 25.55], [5.56, 5.56, 25.55], [4.22, 4.22, 27.07], [1.34, 1.34, 27.07], [5.56, 2.78, 28.27], [2.78, 5.56, 28.28], [4.12, 1.44, 29.44], [1.42, 4.13, 29.46], [5.55, 5.57, 31.01], [2.78, 2.79, 30.98], [1.55, 1.37, 32.49], [3.98, 4.24, 32.49], [5.38, 2.62, 32.85], [1.53, 4.07, 56.32], [1.15, 4.07, 54.67], [5.52, 2.65, 54.66], [2.85, 2.62, 54.56], [2.85, 5.52, 54.56], [5.52, 5.48, 54.65], [4.02, 1.29, 54.37], [1.39, 4.07, 52.57], [4.25, 1.29, 52.6], [1.04, 4.07, 50.71], [5.47, 2.73, 50.71], [2.69, 2.65, 50.74], [2.72, 5.47, 50.69], [5.48, 5.44, 50.73], [3.82, 1.29, 50.76], [1.42, 4.07, 48.87], [4.2, 1.28, 48.86], [1.04, 4.07, 46.99], [5.47, 2.73, 46.99], [2.69, 2.65, 47.02], [2.72, 5.47, 46.97], [5.48, 5.44, 47.01], [3.82, 1.29, 47.04], [1.42, 4.07, 45.15], [4.2, 1.28, 45.14], [1.04, 4.07, 43.27], [5.47, 2.73, 43.27], [2.69, 2.65, 43.3], [2.72, 5.47, 43.26], [5.48, 5.44, 43.3], [3.82, 1.29, 43.32], [1.42, 4.07, 41.44], [4.2, 1.28, 41.43], [1.04, 4.07, 39.56], [5.47, 2.73, 39.56], [2.69, 2.65, 39.59], [2.72, 5.47, 39.54], [5.48, 5.44, 39.58], [3.83, 1.29, 39.55], [1.46, 4.07, 37.7], [4.18, 1.29, 37.68], [1.23, 4.07, 35.93], [0.06, 2.74, 35.77], [2.74, 2.7, 35.68], [2.74, 5.44, 35.66], [0.06, 5.4, 35.77], [3.9, 1.29, 35.69], [4.35, 1.31, 34.01]], "largest_force_eV_per_A": 0.016}, "notes_on_the_results": {"known_limit": "Our DFT code often warns that a k-mesh, which is shifted off Γ, lacks the crystal's symmetry. For 107 bulk crystals with that warning, the HSE06 gaps were within 0.1 eV of VASP's. Its effect on the slabs is untested. ", "warnings": ["Cu₂CdSnS₄'s bare levels, and so the dipole, are those of its partly filled plane, and may be far from a real surface's. So may the line-up, where the crystals hardly bond.", "Alone, the slab of WO₃ carries a field, by which its bare levels were moved 0.32 eV.", "WO₃'s bare levels, and so the dipole, are those of its partly filled plane, and may be far from a real surface's. So may the line-up, where the crystals hardly bond.", "In r²SCAN's narrower gaps the two crystals' bands overlap, so charge that passes between them may make the offsets too small."]}, "run_times": ["structure search with the learned potential PET-MAD and D3 (88 atoms): 239 s on 16 vCPUs (AMD EPYC).", "r²SCAN+rVV10 potentials and edges of a bulk crystal in our DFT code, 2 runs (8 atoms): 5 to 8 s each on 16 vCPUs (AMD EPYC, Intel Xeon).", "HSE06 band edges of a bulk crystal in our DFT code, 2 runs (8 atoms): 5 to 10 s each on 16 vCPUs (AMD EPYC).", "r²SCAN+rVV10 relaxation of a slab in our DFT code, 3 runs (40 to 88 atoms): 54 to 302 s each on 16 vCPUs (AMD EPYC).", "r²SCAN+rVV10 single point of a slab in our DFT code, 3 runs (40 to 88 atoms): 21 to 90 s each on 16 vCPUs (AMD EPYC)."]}